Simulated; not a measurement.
{"formula": "WMo15", "space_group": "Cmmm", "property": "Bader charges", "method": {"name": "r²SCAN, with Bader's analysis of the density", "program": "our DFT code", "known_error": "In our tests on over 100 crystals, our DFT code's and VASP's mean charges of an element differed by 0.01 e in the median, and by about 0.3 e at most, in perchlorates, where our DFT code's match a calculation with all the electrons."}, "notes": ["A Bader charge is not an oxidation state: in a salt it's usually smaller, and in an alloy it also counts how the atoms share the space.", "Our own script averages the atoms' charges, and gives any maximum of the density on a bond between two like atoms of a non-metal or metalloid to those atoms.", "Electrons between the atoms, as in an electride, count as an atom's unless the density has a maximum there.", "The values leave out spin–orbit coupling."], "values": {"mean_charges_e": {"W": -0.19, "Mo": 0.01}, "mean_basin_volumes_Å3": {"W": 16.9, "Mo": 15.6}}, "structure": {"cell": {"a": 6.304, "b": 8.916, "c": 8.915}, "sites": [["W", "2a", 0, 0, 0], ["Mo", "2b", 0.5, 0, 0], ["Mo", "2c", 0.5, 0, 0.5], ["Mo", "2d", 0, 0, 0.5], ["Mo", "4e", 0.25, 0.25, 0], ["Mo", "4f", 0.25, 0.25, 0.5], ["Mo", "8n", 0, 0.2496, 0.2501], ["Mo", "8o", 0.2502, 0, 0.2501]], "relaxed_in": "r²SCAN", "starting_structure": "a guess, made by putting other elements into another crystal's structure, and relaxing or resizing it with learned potentials"}, "ground_state": {"method": "r²SCAN", "program": "our DFT code", "energy_above_hull_meV_per_atom": 3, "magnetic_order": "none"}, "run_times": {"this_property": ["Our DFT code, r²SCAN single point with Bader charges (16 atoms, 864 k-points): 45 s on 16 vCPUs (AMD EPYC)."]}}